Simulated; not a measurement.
{"formula": "Sc3MoRu4", "space_group": "R-3m", "property": "plasma frequency and Fermi velocity", "method": {"name": "r²SCAN", "program": "The DFT code and BoltzTraP2 26.3.1", "known_error": "In our tests on 28 metals, its plasma frequencies missed the measured ones by 13% in the median and were mostly too high, most of all in the magnets Fe and FeSn, at 1.7 and 2.6 times the measured."}, "notes": ["BoltzTraP2 interpolated the bands from 169 irreducible k-points. The sums over the Fermi surface are at 300 K, without spin–orbit coupling. The plasma frequency is Drude's, unscreened. All electrons are taken to have one mean free path λ, which isn't calculated. Correlations that make electrons heavier are left out."], "values": {"plasma_frequency_eV": 4.46, "rms_fermi_velocity_1e5_m_per_s": 6.33, "resistivity_times_mean_free_path_1e-16_ohm_m2": 16.5, "lowest_plasma_frequency_eV": 4.43, "highest_plasma_frequency_eV": 4.54, "resistivity_times_mean_free_path_along_best_axis_1e-16_ohm_m2": 16.4, "resistivity_times_mean_free_path_along_worst_axis_1e-16_ohm_m2": 16.7}, "structure": {"cell": {"a": 4.478, "c": 21.885}, "sites": [["Sc", "3a", 0, 0, 0], ["Sc", "6c", 0, 0, 0.2513], ["Mo", "3b", 0, 0, 0.5], ["Ru", "6c", 0, 0, 0.1298], ["Ru", "6c", 0, 0, 0.3805]], "relaxed_in": "r²SCAN", "starting_structure": "a guess, made by putting other elements into another crystal's structure, and relaxing or resizing it with learned potentials"}, "ground_state": {"method": "r²SCAN", "program": "dft", "energy_above_hull_meV_per_atom": 0, "magnetic_order": "none"}, "notes_on_the_results": {"notes": ["The plasma frequency is 4.43 eV in the ab plane and 4.54 along c, with a root mean square of 4.46. On their own k-mesh, these sums have 0.30 states per eV and atom at the Fermi level.", "The resistivity times λ is 16.4 × 10⁻¹⁶ Ω m² in the ab plane and 16.7 along c, with a harmonic mean of 16.5."]}, "run_times": {"this_property": ["r²SCAN single point with band energies, 2 runs (8 atoms, 392 k-points): 15 s (bands at 88 k-points) and 16 s (bands at 169 k-points) on 4 vCPUs (AMD EPYC).", "r²SCAN single point with band energies (8 atoms, 392 k-points, bands at 320 k-points): 10 s on 16 vCPUs (AMD EPYC).", "BoltzTraP2, band interpolation and Boltzmann transport, 2 runs (8 atoms, 4 bands): 5 s (88 irreducible k-points) and 8 s (169 irreducible k-points) on 4 vCPUs (AMD EPYC).", "Together these used 5.6 vCPU-minutes."]}}